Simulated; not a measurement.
{"formula": "ScNb3(PO4)6", "space_group": "R3", "property": "phonon spectrum", "method": {"name": "harmonic phonons by finite displacements in r²SCAN", "program": "The DFT code for the forces and phonopy 4.13 for the interpolation, with our own scripts for the force constants and sums", "known_error": "In our tests of r²SCAN on insulators without moments, the highest optical frequency at Γ, without any longitudinal shift, was typically 1.3% from the measured one (91 crystals) and the entropy at 298 K 1.2% (62), with nine in ten within about 6 and 4%, but one soft polar mode was 30% too low."}, "notes": ["The force constants are from frozen waves at 4 distinct wavevectors, on a superlattice that is at least 17 Å across.", "The LO–TO splitting is from Born charges and ε∞ found by perturbation theory with r²SCAN.", "The optical frequencies at Γ are without the shift of the longitudinal modes.", "The sums over the modes are given whether or not the crystal survives to each temperature, and leave out anharmonicity and thermal expansion.", "An instability between the calculated wavevectors could be missed, as could a weak one to a uniform strain.", "The Debye temperature is that of a Debye spectrum with the same mean frequency, and can lie far from the usual one, which rests on the sound waves.", "The dispersion's lines are in the reciprocal axes of the conventional cell, and run from Γ up to the wave that doubles the primitive cell. A point with * is interpolated, which is least sure for the lowest branches, and can make a real mode imaginary. At ζ = 0 the longitudinal modes have their shift for that direction. Only the lowest and the highest modes are listed, and … stands for the rest.", "Wavevectors q are in the reciprocal axes of the conventional cell.", "The remaining notes are on the crystal's structure and ground state.", "In a wide-gap oxide of Ti, V, Nb, Ta, Mo or W, the gap in r²SCAN is typically 0 to 15% below the measured edge of absorption, by our tests."], "structure": {"cell": {"a": 8.711, "c": 22.329}, "sites": [["Sc", "3a", 0, 0, 0.001], ["Nb", "3a", 0, 0, 0.2197], ["Nb", "3a", 0, 0, 0.5017], ["Nb", "3a", 0, 0, 0.7189], ["P", "9b", 0.0516, 0.3858, 0.7764], ["P", "9b", 0.0561, 0.6724, 0.2777], ["O", "9b", 0.0254, 0.8317, 0.2695], ["O", "9b", 0.0503, 0.2128, 0.0566], ["O", "9b", 0.0478, 0.2071, 0.7667], ["O", "9b", 0.1462, 0.4761, 0.1217], ["O", "9b", 0.1539, 0.668, 0.2211], ["O", "9b", 0.161, 0.4708, 0.8335], ["O", "9b", 0.1642, 0.7167, 0.6179], ["O", "9b", 0.1806, 0.7161, 0.3321]], "relaxed_in": "r²SCAN", "starting_structure": "a guess, made by putting other elements into another crystal's structure, and relaxing or resizing it with learned potentials"}, "values": {"has_imaginary_modes": false, "highest_frequency_cm-1": 1299, "optical_frequencies_at_gamma_cm-1": [56, 56, 87, 111, 111, 123, 130, 130, 142, 143, 143, 143, 158, 158, 167, 174, 180, 181, 181, 205, 205, 216, 219, 219, 249, 249, 252, 272, 275, 275, 282, 284, 284, 305, 305, 312, 314, 314, 316, 321, 321, 327, 356, 356, 369, 375, 375, 407, 407, 414, 417, 417, 431, 437, 437, 446, 453, 544, 544, 557, 561, 561, 561, 579, 579, 586, 598, 598, 604, 625, 630, 630, 655, 655, 663, 899, 899, 921, 923, 923, 937, 940, 940, 957, 957, 1047, 1047, 1056, 1069, 1069, 1107, 1165, 1165, 1172, 1174, 1174, 1196, 1207, 1294], "highest_longitudinal_frequency_at_gamma_cm-1": 1299, "frequencies_at_zone_boundary_cm-1": {"q = (1/2, 0, 1/2)": [44, 46, 64, 70, 80, 94, 95, 107, 112, 113, 117, 127, 135, 139, 154, 166, 171, 180, 185, 189, 196, 204, 212, 214, 216, 223, 231, 237, 239, 243, 245, 252, 260, 271, 275, 291, 296, 303, 310, 314, 322, 329, 331, 335, 351, 358, 363, 371, 391, 399, 406, 408, 417, 420, 427, 429, 435, 436, 442, 453, 548, 552, 560, 563, 571, 573, 579, 583, 588, 592, 595, 600, 632, 637, 638, 644, 652, 658, 900, 907, 916, 922, 934, 937, 939, 958, 959, 1040, 1045, 1048, 1061, 1071, 1084, 1122, 1146, 1165, 1168, 1168, 1211, 1216, 1242, 1292], "q = (0, 1/2, 1)": [64, 68, 71, 79, 81, 83, 97, 103, 105, 110, 111, 113, 125, 127, 135, 143, 153, 157, 170, 189, 197, 200, 209, 213, 222, 227, 235, 242, 256, 259, 268, 274, 276, 280, 288, 293, 299, 301, 307, 314, 324, 325, 328, 330, 340, 349, 364, 369, 387, 394, 399, 403, 413, 420, 424, 427, 433, 435, 444, 450, 545, 554, 558, 561, 570, 571, 576, 583, 587, 594, 596, 602, 629, 634, 646, 647, 652, 656, 899, 906, 914, 922, 934, 936, 942, 957, 959, 1032, 1048, 1057, 1061, 1070, 1080, 1120, 1142, 1160, 1167, 1172, 1214, 1221, 1233, 1294], "q = (0, 0, 3/2)": [66, 74, 74, 78, 91, 91, 96, 96, 113, 114, 114, 132, 136, 136, 151, 159, 159, 168, 185, 197, 197, 208, 208, 210, 217, 225, 228, 228, 242, 242, 252, 252, 264, 274, 274, 300, 305, 306, 306, 314, 316, 316, 330, 330, 340, 340, 390, 392, 392, 397, 397, 408, 418, 418, 427, 430, 430, 437, 450, 459, 556, 556, 558, 562, 565, 565, 584, 584, 590, 590, 592, 596, 639, 639, 644, 647, 647, 656, 899, 899, 922, 922, 934, 938, 938, 959, 959, 1018, 1046, 1046, 1070, 1070, 1082, 1124, 1167, 1167, 1172, 1172, 1172, 1221, 1246, 1296]}, "dispersion_cm-1": {"(ζ, 0, 0)": {"ζ = 0": [0, 0, 0, 56, 56, 87, 111, 111, 123, 130, 130, 142, 143, 143, 143, 158, 158, 167, 174, "…", 1174, 1196, 1207, 1243, 1294], "ζ = 3/4*": [51, 61, 67, 71, 81, 86, 97, 103, 115, 119, 122, 128, 133, 141, 144, "…", 1171, 1202, 1218, 1242, 1295], "ζ = 3/2": [64, 68, 71, 79, 81, 83, 97, 103, 105, 110, 111, 113, 125, 127, 135, "…", 1173, 1214, 1221, 1233, 1294]}, "(ζ, ζ, 0)": {"ζ = 0": [0, 0, 0, 56, 56, 87, 111, 111, 123, 130, 130, 142, 143, 143, 143, 158, 158, 167, 174, "…", 1174, 1196, 1207, 1243, 1294], "ζ = 1/3*": [46, 54, 68, 76, 77, 81, 91, 99, 105, 115, 119, 123, 131, 138, 145, "…", 1171, 1216, 1218, 1236, 1293], "ζ = 1/2": [64, 68, 71, 79, 81, 83, 97, 103, 105, 110, 111, 113, 125, 127, 135, "…", 1173, 1214, 1221, 1233, 1294]}, "(0, 0, ζ)": {"ζ = 0": [0, 0, 0, 56, 56, 87, 111, 111, 123, 130, 130, 142, 143, 143, 144, 158, 158, 168, 175, 181, 181, 181, 205, 205, "…", 1174, 1174, 1195, 1197, 1248, 1299], "ζ = 3/4*": [38, 43, 48, 72, 73, 87, 100, 109, 125, 129, 131, 133, 133, 137, 144, "…", 1173, 1181, 1212, 1248, 1298], "ζ = 3/2": [66, 74, 74, 78, 91, 91, 96, 96, 113, 114, 114, 132, 136, 136, 151, 159, 159, 168, 185, 197, 197, 208, 208, "…", 1172, 1172, 1173, 1221, 1246, 1296]}}, "density_of_states": {"bin_width_cm-1": 100, "percent_of_modes": [7, 14, 15, 13, 10, 11, 7, 0, 1, 8, 6, 5, 4]}, "mean_frequency_cm-1": 504, "mean_frequency_by_element_cm-1": {"Sc": 293, "Nb": 270, "P": 647, "O": 507}, "debye_temperature_of_the_mean_frequency_K": 967, "widest_gap_cm-1": 235, "branch_groups": [{"branches": 60, "range_cm-1": [0, 460], "kinetic_energy_percent": {"O": 74, "Nb": 13}}, {"branches": 12, "range_cm-1": [543, 604], "kinetic_energy_percent": {"O": 55, "P": 39}}, {"branches": 6, "range_cm-1": [625, 663], "kinetic_energy_percent": {"O": 59, "P": 34}}, {"branches": 4, "range_cm-1": [898, 924], "kinetic_energy_percent": {"O": 66, "P": 33}}, {"branches": 3, "range_cm-1": [933, 942], "kinetic_energy_percent": {"O": 67, "P": 33}}, {"branches": 2, "range_cm-1": [956, 959], "kinetic_energy_percent": {"O": 68, "P": 32}}, {"branches": 5, "range_cm-1": [1018, 1072], "kinetic_energy_percent": {"O": 88, "P": 11}}, {"branches": 1, "range_cm-1": [1080, 1093], "kinetic_energy_percent": {"O": 95}}, {"branches": 1, "range_cm-1": [1107, 1126], "kinetic_energy_percent": {"O": 88, "P": 12}}, {"branches": 6, "range_cm-1": [1138, 1223], "kinetic_energy_percent": {"O": 68, "P": 32}}, {"branches": 1, "range_cm-1": [1233, 1248], "kinetic_energy_percent": {"O": 66, "P": 34}}, {"branches": 1, "range_cm-1": [1292, 1299], "kinetic_energy_percent": {"O": 63, "P": 37}}], "zero_point_energy_meV_per_atom": 93.8, "vibrational_free_energy_meV_per_atom": {"50 K": 94, "100 K": 92, "200 K": 85, "298 K": 71, "600 K": -1, "1000 K": -148}, "vibrational_entropy_J_per_K_mol_atoms": {"50 K": 1.2, "100 K": 4.1, "200 K": 10.4, "298 K": 16.1, "600 K": 29.3, "1000 K": 40.8}, "isochoric_heat_capacity_J_per_K_mol_atoms": {"50 K": 2.4, "100 K": 6.3, "200 K": 12.3, "298 K": 16.0, "600 K": 21.4, "1000 K": 23.5}, "isochoric_specific_heat_at_298_K_J_per_g_K": 0.609, "mean_on_site_force_constant_N_per_m": {"Sc": 280, "Nb": 566, "P": 993, "O": 359}, "rms_displacement_along_one_axis_at_298_K_Å": {"Sc": 0.075, "Nb": 0.065, "P": 0.074, "O": 0.114}, "rms_displacement_along_one_axis_at_0_K_Å": {"Sc": 0.041, "Nb": 0.032, "P": 0.04, "O": 0.062}, "rms_displacement_by_axis_at_298_K_Å": {"Sc": {"c": 0.079, "perpendicular to c": 0.073}, "Nb": {"c": 0.068, "perpendicular to c": 0.064}, "P": {"c": 0.079, "perpendicular to c": 0.072}, "O": {"c": 0.117, "perpendicular to c": 0.112}}}, "ground_state": {"method": "r²SCAN", "program": "dft", "energy_above_hull_meV_per_atom": 0, "magnetic_order": "none"}, "notes_on_the_results": {"notes": ["The zone's boundary is listed only where a wave doubles the cell. The softest mode there has 68% of its kinetic energy on O and 19% on P. O moves furthest."]}, "run_times": {"this_property": ["r²SCAN single point, 307 runs: from 16 s (34 atoms, 4×4×4 k-mesh) to 91 s (68 atoms, 32 k-points) on 16 vCPUs, summing to 3.5 h.", "r²SCAN DFPT permittivity and Born charges with their ground state (34 atoms, 25 k-points, further k-points of its own for the field's response): 27 s on 16 vCPUs (AMD EPYC).", "phonopy, phonon spectrum and thermal properties from given force constants (34 atoms): 20 s on 4 vCPUs (AMD EPYC).", "phonopy, phonon density of states from given force constants (34 atoms): 8 s on 4 vCPUs (AMD EPYC).", "phonopy, phonon dispersion from given force constants (34 atoms): 2 s on 4 vCPUs (AMD EPYC).", "Together these used 55 vCPU-hours."]}}